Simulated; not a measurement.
{"material": "Fm-3m MgS(100) on P-31m InSiTe₃(0001)", "family": "junctions of semiconductors and insulators", "design": {"substrate": "InSiTe3", "film": "MgS", "fit": 1}, "method": "One abrupt interface between two stoichiometric slabs in vacuum, at 0 K, with the film strained to the substrate. Indices are on the axes of each space group's standard setting. Each crystal was relaxed beforehand in r²SCAN+rVV10 in VASP. The learned potential PET-MAD ranked its faces and endings, and with D3 chose the arrangement, and but for magnetic metals and some other magnets set the film's thinning and inner displacements and each slab's far face, which DFT holds as they are. r²SCAN+rVV10 in our DFT code (PAW, 480 eV, dipole correction) relaxed up to 6 Å on each side of the interface, and the same atoms of each slab alone, for up to three pairs of endings. The values are those of the pair with the highest work of separation less the cost of its two cuts, which is the potential's less what the bare slabs gain in DFT. Band edges are those of the unstrained bulk crystals in HSE06, plus any spin–orbit shift from r²SCAN in VASP, lined up by the atoms' potentials in each slab's middle, and followed to the interface along any field there.", "check_against_measurements": {"summary": "The valence offsets were compared with published measurements on 103 pairs, whatever face was measured, and the conduction offsets on 40, many of them derived from measured gaps. They were 0.91 and 0.93 eV off (root mean square). Half of the valence offsets were within 0.38 eV, but 19 missed by over 1 eV, and the worst by 3.9 eV. Sorted afterwards, those with a face that is said to be made neutral by a partly filled plane, or with a warning of a field, did no better than predicting no change, and those with a gap of over 6 eV were about 1.2 eV off. The work and the dipole are unchecked. About a fifth of the library was added after this comparison: most of its magnets, ordered alloys and semimetals, every crystal of over 24 atoms, and those with Pr, Nd or a noble gas.", "properties": {"valence offset": {"bar": "missed, with a mean error in a change of 0.92 eV, against a bar of 0.35 and 1.76 for predicting no change", "least_change_taken_as_resolved": "0.95 eV"}, "conduction offset": {"bar": "missed, with a mean error in a change of 0.70 eV, against a bar of 0.35 and 1.42 for predicting no change", "least_change_taken_as_resolved": "0.95 eV"}}}, "known_limit": "Our DFT code often warns that a k-mesh, which is shifted off Γ, lacks the crystal's symmetry. For 107 bulk crystals with that warning, the HSE06 gaps were within 0.1 eV of VASP's. Its effect on the slabs is untested.", "warnings": ["Nothing tests how far the two crystals would react in time, or whether this interface could be grown. Other faces, endings or oxygen contents can give very different values."], "substrate": {"formula": "InSiTe3", "space_group": "P-31m", "lattice_lengths_A": [7.08, 7.08, 7.206], "face": "(0001)", "cells_in_the_ending": 1, "outer_planes_before_relaxing": "Te₃, Si at 0.7 Å, In₂ at 1.9 Å", "on_the_relaxed_bare_face": "each element's outermost atom lies at a depth of 0.0 Å for Te, 0.7 Å for Si and 1.9 Å for In", "hse06_gap_eV": 0.87, "r2scan_rvv10_gap_without_spin_orbit_coupling_eV": 0.67, "spin_orbit_coupling_included": true, "bare_ionisation_energy_eV": 5.45, "bare_electron_affinity_eV": 4.57}, "film": {"formula": "MgS", "space_group": "Fm-3m", "lattice_lengths_A": [5.18, 5.18, 5.18], "face": "(100)", "cells_in_the_ending": 1, "outer_planes_before_relaxing": "MgS, MgS at 2.6 Å", "on_the_relaxed_bare_face": "each element's outermost atom lies at a depth of 0.0 Å for S and 0.2 Å for Mg", "note": "The lattice lengths are the unstrained crystal's, and the bare levels the strained film's.", "hse06_gap_eV": 3.83, "r2scan_rvv10_gap_without_spin_orbit_coupling_eV": 3.46, "spin_orbit_coupling_included": false, "bare_ionisation_energy_eV": 6.0, "bare_electron_affinity_eV": 2.17}, "fit": "10 cells of MgS(100) on 3 of InSiTe₃(0001), with [01-1] along [11-20], in 130.2 Å² and 260 atoms; the film is strained by +0.4% and −3.4% in the plane and +1.1% along its normal", "values": {"valence_offset_eV": -0.34, "conduction_offset_eV": 2.62, "work_of_separation_J_per_m2": 0.31, "shortest_distance_across_A": 3.4, "interface_dipole_eV": 0.22, "alignment": "straddling (type I), with the lower conduction edge in InSiTe₃ and the higher valence edge in InSiTe₃"}, "standard_errors": {}, "definitions": {"valence_offset_eV": "The film's valence edge less the substrate's.", "conduction_offset_eV": "The film's conduction edge less the substrate's.", "work_of_separation_J_per_m2": "The energy to part the interface into two relaxed slabs, with the film still strained.", "shortest_distance_across_A": "The shortest distance between an atom of the substrate and one of the film.", "interface_dipole_eV": "How far joining raises the film's levels against the substrate's, from where a common vacuum level puts them."}, "search": ["the learned potential PET-MAD, with D3's dispersion, relaxed 32 placings, and has a work of separation of 0.35 J/m² for this one", "InSiTe₃ ends, before relaxing and in one cell of its face, in Te₃, Si at 0.7 Å, In₂ at 1.9 Å", "MgS ends, before relaxing and in one cell of its face, in MgS, MgS at 2.6 Å"], "other_endings": [], "bonding": "shortest distance across 3.40 Å (Mg–Te, the film's atom first); contacts within 1.17 times their covalent radii and 0.7 Å of both atoms' shortest: none", "structure": {"cell_A": [[7.08, 0.0, 0.0], [-3.54, 18.394, 0.0], [0.0, 0.0, 57.6]], "symbols": "Te Te Te Si In In Si Te Te Te Te Te Te Si In In Si Te Te Te Te Te Te Si In In Si Te Te Te Te Te Te Si In In Si Te Te Te Te Te Te Si In In Si Te Te Te Te Te Te Si In In Si Te Te Te Te Te Te Si In In Si Te Te Te Te Te Te Si In In Si Te Te Te Te Te Te Si In In Si Te Te Te Te Te Te Si In In Si Te Te Te Te Te Te Si In In Si Te Te Te Te Te Te Si In In Si Te Te Te Mg S Mg S Mg S Mg S Mg S Mg S Mg S Mg S Mg S Mg S Mg S Mg S Mg S Mg S Mg S Mg S Mg S Mg S Mg S Mg S Mg S Mg S Mg S Mg S Mg S Mg S Mg S Mg S Mg S Mg S Mg S Mg S Mg S Mg S Mg S Mg S Mg S Mg S Mg S Mg S Mg S Mg S Mg S Mg S Mg S Mg S Mg S Mg S Mg S Mg S Mg S Mg S Mg S Mg S Mg S Mg S Mg S Mg S Mg S Mg S Mg S Mg S Mg S Mg S Mg S Mg S Mg S Mg S Mg S Mg S", "substrate_atoms": 120, "positions_from_the_learned_potential_A": [[4.74, 4.05, 6.64], [1.2, 2.07, 6.64], [1.14, 6.13, 6.64], [3.54, 18.39, 7.38], [0.0, 4.09, 8.53], [3.54, 2.05, 8.53], [0.0, 0.0, 9.68], [5.88, 2.08, 10.42], [2.34, 4.05, 10.42], [-1.14, 6.13, 10.42], [4.74, 4.05, 13.83], [1.2, 2.08, 13.83], [1.14, 6.13, 13.83], [0.0, 0.0, 14.57], [0.0, 4.09, 15.73], [3.54, 2.04, 15.73], [0.0, 0.0, 16.88], [5.88, 2.08, 17.63], [2.34, 4.05, 17.63], [-1.14, 6.13, 17.63], [4.74, 4.05, 21.04], [1.2, 2.08, 21.04], [1.14, 6.13, 21.04], [0.0, 0.0, 21.78], [0.0, 4.09, 22.94], [3.54, 2.04, 22.94], [0.0, 0.0, 24.09], [5.88, 2.08, 24.83], [2.34, 4.05, 24.83], [-1.14, 6.13, 24.83], [4.73, 4.08, 28.14], [1.21, 2.07, 28.13], [1.12, 6.12, 28.16], [-3.54, 18.39, 28.87], [0.0, 4.08, 30.01], [3.54, 2.04, 29.98], [0.01, 0.0, 31.16], [5.86, 2.08, 31.85], [2.33, 4.0, 31.91], [-1.17, 6.16, 31.93], [1.2, 10.18, 6.64], [4.74, 8.2, 6.64], [4.68, 12.26, 6.64], [3.54, 6.13, 7.38], [3.54, 10.22, 8.53], [0.0, 8.18, 8.53], [3.54, 6.13, 9.68], [2.34, 8.21, 10.42], [-1.2, 10.19, 10.42], [2.4, 12.26, 10.42], [1.2, 10.19, 13.83], [4.74, 8.21, 13.83], [4.68, 12.26, 13.83], [3.54, 6.13, 14.57], [3.54, 10.22, 15.73], [0.0, 8.18, 15.73], [3.54, 6.13, 16.88], [2.34, 8.21, 17.63], [-1.2, 10.19, 17.63], [2.4, 12.26, 17.63], [1.2, 10.19, 21.04], [4.74, 8.21, 21.04], [4.68, 12.26, 21.04], [3.54, 6.13, 21.78], [3.54, 10.22, 22.94], [0.0, 8.18, 22.94], [3.54, 6.13, 24.09], [2.34, 8.21, 24.83], [-1.2, 10.19, 24.83], [2.4, 12.26, 24.83], [1.17, 10.16, 28.21], [4.7, 8.22, 28.21], [4.66, 12.27, 28.16], [3.51, 6.13, 28.91], [3.52, 10.24, 30.07], [-0.03, 8.16, 30.07], [3.51, 6.11, 31.21], [2.3, 8.15, 31.96], [-1.24, 10.25, 31.97], [2.37, 12.23, 31.93], [-2.34, 16.31, 6.64], [1.2, 14.33, 6.64], [1.14, 18.39, 6.64], [-0.0, 12.26, 7.38], [0.0, 16.35, 8.53], [3.54, 14.31, 8.53], [0.0, 12.26, 9.68], [-1.2, 14.34, 10.42], [2.34, 16.32, 10.42], [2.4, -0.0, 10.42], [-2.34, 16.32, 13.83], [1.2, 14.34, 13.83], [4.68, -0.0, 13.83], [0.0, 12.26, 14.57], [0.0, 16.35, 15.73], [3.54, 14.31, 15.73], [0.0, 12.26, 16.88], [-1.2, 14.34, 17.63], [2.34, 16.32, 17.63], [2.4, -0.0, 17.63], [-2.34, 16.32, 21.04], [1.2, 14.34, 21.04], [4.68, -0.0, 21.04], [0.0, 12.26, 21.78], [0.0, 16.35, 22.94], [3.54, 14.31, 22.94], [0.0, 12.26, 24.09], [-1.2, 14.34, 24.83], [2.34, 16.32, 24.83], [2.4, -0.0, 24.83], [-2.34, 16.32, 28.13], [1.19, 14.31, 28.14], [1.15, 18.39, 28.12], [-0.03, 12.26, 28.92], [0.0, 16.35, 29.98], [3.54, 14.32, 30.01], [-0.03, 12.29, 31.21], [-1.21, 14.4, 31.92], [2.32, 16.32, 31.85], [-1.15, 18.39, 31.92], [2.34, 3.68, 50.77], [0.57, 1.84, 50.96], [0.57, 1.84, 48.33], [2.34, 0.0, 48.25], [5.88, 0.0, 45.66], [0.57, 1.84, 45.66], [0.57, 1.84, 43.04], [5.88, 3.68, 43.04], [5.88, 0.0, 40.42], [0.57, 1.84, 40.42], [0.58, 1.84, 37.76], [5.88, 0.0, 37.85], [5.87, 0.0, 35.36], [0.57, 1.84, 35.15], [5.88, 3.68, 50.77], [4.11, 1.84, 50.96], [4.11, 1.84, 48.33], [5.88, 0.0, 48.25], [2.34, 0.0, 45.66], [4.11, 1.84, 45.66], [4.11, 1.84, 43.04], [2.34, 3.68, 43.04], [2.34, 0.0, 40.42], [4.11, 1.84, 40.42], [4.1, 1.84, 37.77], [2.34, 0.0, 37.83], [2.34, 0.0, 35.23], [4.11, 1.84, 35.17], [2.34, 7.36, 50.77], [0.57, 5.52, 50.96], [0.57, 5.52, 48.33], [2.34, 3.68, 48.25], [5.88, 3.68, 45.66], [0.57, 5.52, 45.66], [0.57, 5.52, 43.04], [-1.2, 7.36, 43.04], [5.88, 3.68, 40.42], [0.57, 5.52, 40.42], [0.57, 5.52, 37.77], [5.88, 3.68, 37.84], [5.88, 3.68, 35.33], [0.57, 5.52, 35.17], [-1.2, 7.36, 50.77], [4.11, 5.52, 50.96], [4.11, 5.52, 48.33], [5.88, 3.68, 48.25], [2.34, 3.68, 45.66], [4.11, 5.52, 45.66], [4.11, 5.52, 43.04], [2.34, 7.36, 43.04], [2.34, 3.68, 40.42], [4.11, 5.52, 40.42], [4.1, 5.52, 37.76], [2.34, 3.68, 37.83], [2.34, 3.68, 35.24], [4.11, 5.52, 35.16], [2.34, 11.04, 50.77], [0.57, 9.2, 50.96], [0.57, 9.2, 48.33], [2.34, 7.36, 48.25], [-1.2, 7.36, 45.66], [0.57, 9.2, 45.66], [0.57, 9.2, 43.04], [-1.2, 11.04, 43.04], [-1.2, 7.36, 40.42], [0.57, 9.2, 40.42], [0.57, 9.2, 37.77], [-1.2, 7.36, 37.84], [-1.2, 7.35, 35.3], [0.56, 9.2, 35.18], [-1.2, 11.04, 50.77], [4.11, 9.2, 50.96], [4.11, 9.2, 48.33], [-1.2, 7.36, 48.25], [2.34, 7.36, 45.66], [4.11, 9.2, 45.66], [4.11, 9.2, 43.04], [2.34, 11.04, 43.04], [2.34, 7.36, 40.42], [4.11, 9.2, 40.42], [4.11, 9.2, 37.77], [2.34, 7.36, 37.84], [2.33, 7.37, 35.28], [4.1, 9.19, 35.18], [2.34, 14.72, 50.77], [0.57, 12.88, 50.96], [0.57, 12.88, 48.33], [2.34, 11.04, 48.25], [-1.2, 11.04, 45.66], [0.57, 12.88, 45.66], [0.57, 12.88, 43.04], [-1.2, 14.72, 43.04], [-1.2, 11.04, 40.42], [0.57, 12.88, 40.42], [0.56, 12.88, 37.76], [-1.2, 11.04, 37.84], [-1.21, 11.03, 35.27], [0.57, 12.88, 35.16], [-1.2, 14.72, 50.77], [4.11, 12.88, 50.96], [4.11, 12.88, 48.33], [-1.2, 11.04, 48.25], [2.34, 11.04, 45.66], [4.11, 12.88, 45.66], [4.11, 12.88, 43.04], [2.34, 14.72, 43.04], [2.34, 11.04, 40.42], [4.11, 12.88, 40.42], [4.11, 12.88, 37.77], [2.34, 11.04, 37.84], [2.34, 11.05, 35.3], [4.11, 12.88, 35.17], [5.88, 0.0, 50.77], [0.57, 16.56, 50.96], [0.57, 16.56, 48.33], [2.34, 14.72, 48.25], [-1.2, 14.72, 45.66], [0.57, 16.56, 45.66], [0.57, 16.56, 43.04], [2.34, 0.0, 43.04], [-1.2, 14.72, 40.42], [0.57, 16.56, 40.42], [0.56, 16.56, 37.76], [-1.2, 14.72, 37.83], [-1.2, 14.71, 35.24], [0.57, 16.55, 35.17], [2.34, 0.0, 50.77], [-2.97, 16.56, 50.96], [-2.97, 16.56, 48.33], [-1.2, 14.72, 48.25], [2.34, 14.72, 45.66], [-2.97, 16.56, 45.66], [-2.97, 16.56, 43.04], [5.88, 0.0, 43.04], [2.34, 14.72, 40.42], [-2.97, 16.56, 40.42], [-2.96, 16.56, 37.76], [2.34, 14.72, 37.85], [2.34, 14.72, 35.33], [-2.97, 16.56, 35.15]], "relaxed_positions_A": [[4.74, 4.05, 6.64], [1.2, 2.07, 6.64], [1.14, 6.13, 6.64], [3.54, 18.39, 7.38], [0.0, 4.09, 8.53], [3.54, 2.05, 8.53], [0.0, 0.0, 9.68], [5.88, 2.08, 10.42], [2.34, 4.05, 10.42], [-1.14, 6.13, 10.42], [4.74, 4.05, 13.83], [1.2, 2.08, 13.83], [1.14, 6.13, 13.83], [0.0, 0.0, 14.57], [0.0, 4.09, 15.73], [3.54, 2.04, 15.73], [0.0, 0.0, 16.88], [5.88, 2.08, 17.63], [2.34, 4.05, 17.63], [-1.14, 6.13, 17.63], [4.74, 4.05, 21.04], [1.2, 2.08, 21.04], [1.14, 6.13, 21.04], [0.0, 0.0, 21.78], [0.0, 4.09, 22.94], [3.54, 2.04, 22.94], [0.0, 0.0, 24.09], [5.88, 2.08, 24.83], [2.34, 4.05, 24.83], [-1.14, 6.13, 24.83], [4.73, 4.08, 28.14], [1.2, 2.07, 28.13], [1.13, 6.13, 28.15], [-3.54, 18.39, 28.87], [-0.0, 4.09, 30.02], [3.54, 2.03, 30.01], [-0.0, -0.0, 31.18], [5.86, 2.09, 31.87], [2.34, 4.02, 31.92], [-1.16, 6.15, 31.95], [1.2, 10.18, 6.64], [4.74, 8.2, 6.64], [4.68, 12.26, 6.64], [3.54, 6.13, 7.38], [3.54, 10.22, 8.53], [0.0, 8.18, 8.53], [3.54, 6.13, 9.68], [2.34, 8.21, 10.42], [-1.2, 10.19, 10.42], [2.4, 12.26, 10.42], [1.2, 10.19, 13.83], [4.74, 8.21, 13.83], [4.68, 12.26, 13.83], [3.54, 6.13, 14.57], [3.54, 10.22, 15.73], [0.0, 8.18, 15.73], [3.54, 6.13, 16.88], [2.34, 8.21, 17.63], [-1.2, 10.19, 17.63], [2.4, 12.26, 17.63], [1.2, 10.19, 21.04], [4.74, 8.21, 21.04], [4.68, 12.26, 21.04], [3.54, 6.13, 21.78], [3.54, 10.22, 22.94], [0.0, 8.18, 22.94], [3.54, 6.13, 24.09], [2.34, 8.21, 24.83], [-1.2, 10.19, 24.83], [2.4, 12.26, 24.83], [1.17, 10.17, 28.19], [4.71, 8.22, 28.19], [4.66, 12.26, 28.15], [3.52, 6.13, 28.9], [3.51, 10.24, 30.07], [-0.03, 8.15, 30.07], [3.52, 6.11, 31.21], [2.3, 8.16, 31.96], [-1.24, 10.23, 31.96], [2.38, 12.24, 31.94], [-2.34, 16.31, 6.64], [1.2, 14.33, 6.64], [1.14, 18.39, 6.64], [-0.0, 12.26, 7.38], [0.0, 16.35, 8.53], [3.54, 14.31, 8.53], [0.0, 12.26, 9.68], [-1.2, 14.34, 10.42], [2.34, 16.32, 10.42], [2.4, 0.0, 10.42], [-2.34, 16.32, 13.83], [1.2, 14.34, 13.83], [4.68, 0.0, 13.83], [0.0, 12.26, 14.57], [0.0, 16.35, 15.73], [3.54, 14.31, 15.73], [0.0, 12.26, 16.88], [-1.2, 14.34, 17.63], [2.34, 16.32, 17.63], [2.4, 0.0, 17.63], [-2.34, 16.32, 21.04], [1.2, 14.34, 21.04], [4.68, 0.0, 21.04], [0.0, 12.26, 21.78], [0.0, 16.35, 22.94], [3.54, 14.31, 22.94], [0.0, 12.26, 24.09], [-1.2, 14.34, 24.83], [2.34, 16.32, 24.83], [2.4, 0.0, 24.83], [-2.34, 16.32, 28.13], [1.19, 14.32, 28.14], [1.14, 18.39, 28.12], [-0.02, 12.26, 28.9], [-0.0, 16.36, 30.01], [3.54, 14.3, 30.02], [-0.02, 12.28, 31.21], [-1.21, 14.37, 31.92], [2.32, 16.31, 31.87], [-1.15, 18.39, 31.94], [2.33, 3.68, 50.85], [0.57, 1.84, 51.04], [0.57, 1.84, 48.41], [2.34, -0.0, 48.32], [5.88, 0.0, 45.74], [0.57, 1.84, 45.74], [0.57, 1.84, 43.12], [5.88, 3.68, 43.12], [5.88, 0.0, 40.5], [0.57, 1.84, 40.5], [0.57, 1.84, 37.84], [5.88, 0.0, 37.91], [5.88, 0.0, 35.41], [0.57, 1.84, 35.2], [5.87, 3.68, 50.85], [4.11, 1.84, 51.04], [4.11, 1.84, 48.41], [5.88, -0.0, 48.32], [2.34, 0.0, 45.74], [4.11, 1.84, 45.74], [4.11, 1.84, 43.12], [2.34, 3.68, 43.12], [2.34, 0.0, 40.5], [4.11, 1.84, 40.5], [4.1, 1.84, 37.84], [2.34, 0.0, 37.89], [2.34, 0.0, 35.34], [4.11, 1.84, 35.22], [2.33, 7.36, 50.85], [0.57, 5.52, 51.04], [0.57, 5.52, 48.41], [2.34, 3.68, 48.32], [5.88, 3.68, 45.74], [0.57, 5.52, 45.74], [0.57, 5.52, 43.12], [-1.2, 7.36, 43.12], [5.88, 3.68, 40.5], [0.57, 5.52, 40.5], [0.57, 5.52, 37.84], [5.88, 3.68, 37.91], [5.88, 3.68, 35.39], [0.57, 5.52, 35.22], [-1.21, 7.36, 50.85], [4.11, 5.52, 51.04], [4.11, 5.52, 48.41], [5.88, 3.68, 48.32], [2.34, 3.68, 45.74], [4.11, 5.52, 45.74], [4.11, 5.52, 43.12], [2.34, 7.36, 43.12], [2.34, 3.68, 40.5], [4.11, 5.52, 40.5], [4.1, 5.52, 37.84], [2.34, 3.68, 37.89], [2.34, 3.68, 35.34], [4.11, 5.52, 35.2], [2.33, 11.04, 50.85], [0.57, 9.19, 51.04], [0.57, 9.2, 48.41], [2.34, 7.36, 48.32], [-1.2, 7.36, 45.74], [0.57, 9.2, 45.74], [0.57, 9.2, 43.12], [-1.2, 11.04, 43.12], [-1.2, 7.36, 40.5], [0.57, 9.2, 40.5], [0.57, 9.2, 37.84], [-1.2, 7.36, 37.9], [-1.2, 7.36, 35.37], [0.56, 9.2, 35.22], [-1.21, 11.04, 50.85], [4.11, 9.19, 51.04], [4.11, 9.2, 48.41], [-1.2, 7.36, 48.32], [2.34, 7.36, 45.74], [4.11, 9.2, 45.74], [4.11, 9.2, 43.12], [2.34, 11.04, 43.12], [2.34, 7.36, 40.5], [4.11, 9.2, 40.5], [4.11, 9.2, 37.84], [2.34, 7.36, 37.9], [2.33, 7.37, 35.36], [4.1, 9.2, 35.22], [2.33, 14.72, 50.85], [0.57, 12.87, 51.04], [0.57, 12.88, 48.41], [2.34, 11.04, 48.32], [-1.2, 11.04, 45.74], [0.57, 12.88, 45.74], [0.57, 12.88, 43.12], [-1.2, 14.72, 43.12], [-1.2, 11.04, 40.5], [0.57, 12.88, 40.5], [0.56, 12.88, 37.84], [-1.2, 11.04, 37.9], [-1.21, 11.03, 35.36], [0.57, 12.88, 35.2], [-1.21, 14.72, 50.85], [4.11, 12.87, 51.04], [4.11, 12.88, 48.41], [-1.2, 11.04, 48.32], [2.34, 11.04, 45.74], [4.11, 12.88, 45.74], [4.11, 12.88, 43.12], [2.34, 14.72, 43.12], [2.34, 11.04, 40.5], [4.11, 12.88, 40.5], [4.11, 12.88, 37.84], [2.34, 11.04, 37.9], [2.34, 11.04, 35.37], [4.11, 12.88, 35.22], [5.87, 0.0, 50.85], [0.57, 16.55, 51.04], [0.57, 16.56, 48.41], [2.34, 14.71, 48.32], [-1.2, 14.72, 45.74], [0.57, 16.56, 45.74], [0.57, 16.56, 43.12], [2.34, 0.0, 43.12], [-1.2, 14.72, 40.5], [0.57, 16.56, 40.5], [0.56, 16.56, 37.84], [-1.2, 14.72, 37.89], [-1.2, 14.72, 35.34], [0.57, 16.56, 35.22], [2.33, 0.0, 50.85], [-2.97, 16.55, 51.04], [-2.97, 16.56, 48.41], [-1.2, 14.71, 48.32], [2.34, 14.72, 45.74], [-2.97, 16.56, 45.74], [-2.97, 16.56, 43.12], [5.88, 0.0, 43.12], [2.34, 14.72, 40.5], [-2.97, 16.56, 40.5], [-2.97, 16.56, 37.84], [2.34, 14.72, 37.91], [2.34, 14.72, 35.39], [-2.97, 16.56, 35.2]], "largest_force_eV_per_A": 0.029}, "run_times": ["structure search with the learned potential PET-MAD and D3 (260 atoms): 464 s on 16 vCPUs (AMD EPYC).", "r²SCAN+rVV10 potentials and edges of a bulk crystal in our DFT code, 2 runs (2 to 10 atoms): 3 to 5 s each on 16 vCPUs (AMD EPYC).", "HSE06 band edges of a bulk crystal in our DFT code, 2 runs (2 to 10 atoms): 4 to 15 s each on 16 vCPUs (AMD EPYC).", "r²SCAN+rVV10 relaxation of a slab in our DFT code, 3 runs (120 to 260 atoms): 291 to 1,217 s each on 16 vCPUs (Intel Xeon).", "r²SCAN+rVV10 single point of a slab in our DFT code, 3 runs (120 to 260 atoms): 50 to 612 s each on 16 vCPUs (AMD EPYC, Intel Xeon)."]}